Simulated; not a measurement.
{"formula": "Nb15Mo", "space_group": "Cmmm", "property": "plasma frequency and Fermi velocity", "method": {"name": "r²SCAN", "program": "The DFT code and BoltzTraP2 26.3.1", "known_error": "In our tests on 28 metals, its plasma frequencies missed the measured ones by 13% in the median and were mostly too high, most of all in the magnets Fe and FeSn, at 1.7 and 2.6 times the measured."}, "notes": ["BoltzTraP2 interpolated the bands from 14050 irreducible k-points. The sums over the Fermi surface are at 300 K, without spin–orbit coupling. The plasma frequency is Drude's, unscreened. All electrons are taken to have one mean free path λ, which isn't calculated. Correlations that make electrons heavier are left out."], "structure": {"cell": {"a": 6.582, "b": 9.315, "c": 9.313}, "sites": [["Nb", "2a", 0, 0, 0], ["Nb", "2b", 0.5, 0, 0], ["Nb", "2c", 0.5, 0, 0.5], ["Nb", "4e", 0.25, 0.25, 0], ["Nb", "4f", 0.25, 0.25, 0.5], ["Nb", "8n", 0, 0.2511, 0.2486], ["Nb", "8o", 0.2463, 0, 0.2564], ["Mo", "2d", 0, 0, 0.5]], "relaxed_in": "r²SCAN", "starting_structure": "a guess, made by putting other elements into another crystal's structure, and relaxing or resizing it with learned potentials"}, "values": {"plasma_frequency_eV": 6.97, "rms_fermi_velocity_1e5_m_per_s": 5.05, "resistivity_times_mean_free_path_1e-16_ohm_m2": 5.55, "lowest_plasma_frequency_eV": 6.4, "highest_plasma_frequency_eV": 7.9, "resistivity_times_mean_free_path_along_best_axis_1e-16_ohm_m2": 4.34, "resistivity_times_mean_free_path_along_worst_axis_1e-16_ohm_m2": 6.59}, "ground_state": {"method": "r²SCAN", "program": "dft", "energy_above_hull_meV_per_atom": 6, "magnetic_order": "none"}, "notes_on_the_results": {"notes": ["The plasma frequency is 7.90 eV along a, 6.51 along b and 6.40 along c, with a root mean square of 6.97. On their own k-mesh, these sums have 1.30 states per eV and atom at the Fermi level.", "The resistivity times λ is 4.34 × 10⁻¹⁶ Ω m² along a, 6.30 along b and 6.59 along c, with a harmonic mean of 5.55."]}, "run_times": {"this_property": ["r²SCAN single point with band energies, 39 runs (16 atoms, 144 k-points): from 15 s (bands at 55 k-points) to 93 s (bands at 827 k-points) on 16 vCPUs, summing to 32 min.", "BoltzTraP2, band interpolation and Boltzmann transport, 5 runs (16 atoms, 18 bands): from 7 s (55 irreducible k-points) to 54 s (2,316 irreducible k-points) on 4 vCPUs (AMD EPYC), summing to 1.7 min.", "BoltzTraP2, band interpolation and Boltzmann transport, 2 runs (16 atoms, 18 bands): 2.9 min (6,636 irreducible k-points) and 19 min (14,050 irreducible k-points) on 32 vCPUs (AMD EPYC).", "Together these used 20 vCPU-hours."]}}